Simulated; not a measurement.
{"material": "VNi2", "structure_type": "space group Immm", "space_group": "Immm (71)", "method": "Plane-wave PAW DFT, on a perfect, fully ordered crystal. r²SCAN, PBEsol and RPBE each relaxed it at 0 K within its space group, and searched its primitive cell for a lower electronic or magnetic state. Each keeps its own lattice. The main method is r²SCAN, whose lattice and moments any further method takes, with no such search. Spin–orbit coupling is left out unless it's named. The values are thermal means at 295 K over the interpolated bands' Fermi surface, of both spins. ρλ is the resistivity times the mean free path if every state has the same path, and at equal specularity and reflection a lower one usually means that walls and grain boundaries cost less. Its mean is that of the mean conductivity. The ballistic conductance is per area of the named plane. Sheets are counted in the double-zone scheme where the space group sticks bands together. A separate HSE06 run did search for a lower state, and the doubts give its result. These values have no lab check of their own.", "conventional_cell_by_method": {"r²SCAN": {"a_A": 2.502, "b_A": 3.5327, "c_A": 7.534}, "PBEsol": {"a_A": 2.4956, "b_A": 3.5206, "c_A": 7.505}, "RPBE": {"a_A": 2.561, "b_A": 3.5846, "c_A": 7.684}}, "primitive_cell_in_r²SCAN": {"vectors_A": [[-1.251, 1.7664, 3.767], [1.251, -1.7664, 3.767], [1.251, 1.7664, -3.767]], "fractional_sites": [["V", 0.0, 0.0, 0.0], ["Ni", 0.3318, 0.3318, 0.0], ["Ni", 0.6682, 0.6682, 0.0]]}, "doubts": ["Some of these results are doubtful; see the notes after them."], "by_method": {"r²SCAN": {"rho_lambda_1e-16_ohm_m2": {"along a": 4.22, "along b": 6.58, "along c": 19.7, "mean": 6.82}, "ballistic_conductance_1e15_S_m2": {"(001)": 0.597, "(100)": 1.49, "(010)": 1.15, "(110)": 1.37, "(101)": 1.42, "(011)": 1.06, "(111)": 1.33, "mean over all planes": 1.1}, "area_of_both_spins_per_A2": 44.8, "mean_speed_1e5_m_s": 4.12, "states_per_eV_and_atom": 0.82}, "PBEsol": {"rho_lambda_1e-16_ohm_m2": {"along a": 4.23, "along b": 6.37, "along c": 18.2, "mean": 6.69}, "ballistic_conductance_1e15_S_m2": {"(001)": 0.626, "(100)": 1.49, "(010)": 1.18, "(110)": 1.39, "(101)": 1.43, "(011)": 1.09, "(111)": 1.35, "mean over all planes": 1.12}, "area_of_both_spins_per_A2": 45.7, "mean_speed_1e5_m_s": 3.97, "states_per_eV_and_atom": 0.856}, "RPBE": {"rho_lambda_1e-16_ohm_m2": {"along a": 4.49, "along b": 6.6, "along c": 18.7, "mean": 7.01}, "ballistic_conductance_1e15_S_m2": {"(001)": 0.602, "(100)": 1.41, "(010)": 1.14, "(110)": 1.32, "(101)": 1.35, "(011)": 1.05, "(111)": 1.28, "mean over all planes": 1.07}, "area_of_both_spins_per_A2": 43.6, "mean_speed_1e5_m_s": 3.64, "states_per_eV_and_atom": 0.962}, "r²SCAN with spin–orbit coupling": {"rho_lambda_1e-16_ohm_m2": {"along a": 4.22, "along b": 6.62, "along c": 19.9, "mean": 6.85}, "ballistic_conductance_1e15_S_m2": {"(001)": 0.591, "(100)": 1.49, "(010)": 1.14, "(110)": 1.37, "(101)": 1.42, "(011)": 1.05, "(111)": 1.33, "mean over all planes": 1.1}, "area_of_both_spins_per_A2": 44.7, "mean_speed_1e5_m_s": 4.09, "states_per_eV_and_atom": 0.824}, "LAK": {"rho_lambda_1e-16_ohm_m2": {"along a": 4.18, "along b": 6.96, "along c": 20.8, "mean": 6.96}, "ballistic_conductance_1e15_S_m2": {"(001)": 0.572, "(100)": 1.5, "(010)": 1.11, "(110)": 1.35, "(101)": 1.43, "(011)": 1.02, "(111)": 1.32, "mean over all planes": 1.08}, "area_of_both_spins_per_A2": 43.9, "mean_speed_1e5_m_s": 4.15, "states_per_eV_and_atom": 0.804}, "TASK": {"rho_lambda_1e-16_ohm_m2": {"along a": 4.25, "along b": 6.34, "along c": 19.5, "mean": 6.75}, "ballistic_conductance_1e15_S_m2": {"(001)": 0.604, "(100)": 1.49, "(010)": 1.18, "(110)": 1.38, "(101)": 1.42, "(011)": 1.09, "(111)": 1.34, "mean over all planes": 1.11}, "area_of_both_spins_per_A2": 45.3, "mean_speed_1e5_m_s": 4.3, "states_per_eV_and_atom": 0.797}, "HSE06": {"rho_lambda_1e-16_ohm_m2": {"along a": 4.25, "along b": 6.63, "along c": 15.1, "mean": 6.63}, "ballistic_conductance_1e15_S_m2": {"(001)": 0.686, "(100)": 1.48, "(010)": 1.14, "(110)": 1.38, "(101)": 1.43, "(011)": 1.07, "(111)": 1.35, "mean over all planes": 1.13}, "area_of_both_spins_per_A2": 46.1, "mean_speed_1e5_m_s": 5.47, "states_per_eV_and_atom": 0.633}}, "mean_rho_lambda": {"range_across_methods_as_percent_of_their_mean": 5.7, "over_copper's_in_the_same_functional": {"r²SCAN": 1.04, "PBEsol": 1.03, "RPBE": 1.01, "r²SCAN with spin–orbit coupling": 1.04, "LAK": 1.06, "TASK": 1.03, "HSE06": 1.01}}, "sheets_in_r²SCAN_at_0_K_with_at_least_1_percent_of_the_area": [{"copies": 1, "form": "open", "percent_of_the_area": 43.0, "mean_speed_1e5_m_s": 3.65}, {"copies": 1, "form": "open", "percent_of_the_area": 27.0, "mean_speed_1e5_m_s": 4.37}, {"copies": 1, "form": "open", "percent_of_the_area": 21.0, "mean_speed_1e5_m_s": 4.29}, {"copies": 1, "form": "open", "percent_of_the_area": 8.9, "mean_speed_1e5_m_s": 5.05}], "percent_of_the_projected_states_within_0.1_eV_of_the_Fermi_level_in_r²SCAN": {"V s": 3, "V p": 1, "V d": 43, "Ni s": 2, "Ni p": 4, "Ni d": 48}, "notes_on_the_results": {"doubts": ["In HSE06 the program warned of a possible lower state, with a gap or unpaired spins, though true metals can get that warning too. A search of the primitive cell found one 14 meV an atom lower, with moments of up to 0.62 µB. All other HSE06 values here are of the higher state. In HSE06 the lower one's mean ρλ is 9.17e-16 Ω m², or 1.38 times the higher one's. Hybrids tend to overstate metals' magnetism, and no finer mesh was tried, so the real crystal may have no such state."]}, "run_times": ["r²SCAN relaxation of the crystal, with a search for lower electronic states, in the DFT code (3 atoms): 1,203 s on 32 vCPUs (Intel Xeon).", "PBEsol relaxation of the crystal, with a search for lower electronic states, in the DFT code (3 atoms): 207 s on 32 vCPUs (AMD EPYC).", "RPBE relaxation of the crystal, with a search for lower electronic states, in the DFT code (3 atoms): 234 s on 32 vCPUs (AMD EPYC).", "r²SCAN Fermi surface, in the DFT code (3 atoms): 57 s on 16 vCPUs (Intel Xeon 6975P-C).", "PBEsol Fermi surface, in the DFT code (3 atoms): 24 s on 16 vCPUs (Intel Xeon 6975P-C).", "RPBE Fermi surface, in the DFT code (3 atoms): 25 s on 16 vCPUs (Intel Xeon 6975P-C).", "r²SCAN with spin–orbit coupling Fermi surface, in the DFT code (3 atoms): 54 s on 16 vCPUs (AMD EPYC).", "LAK Fermi surface, in the DFT code (3 atoms): 36 s on 16 vCPUs (Intel Xeon 6975P-C).", "TASK Fermi surface, in the DFT code (3 atoms): 34 s on 16 vCPUs (Intel Xeon 6975P-C).", "HSE06 Fermi surface, in the DFT code (3 atoms): 45 s on 16 vCPUs (AMD EPYC).", "HSE06 Fermi surface after a search for lower electronic states, in the DFT code (3 atoms): 478 s on 16 vCPUs (AMD EPYC)."]}